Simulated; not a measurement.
{"material": "I4/mmm WSi₂(001) on Ia-3 Lu₂O₃(100)", "family": "metals on semiconductors and insulators", "design": {"substrate": "Lu2O3", "film": "WSi2", "fit": 1}, "method": "One abrupt interface between two stoichiometric slabs in vacuum, at 0 K, with the film strained to the substrate. Indices are on the axes of each space group's standard setting. Each crystal was relaxed beforehand in r²SCAN+rVV10 in VASP. The learned potential PET-MAD ranked its faces and endings, and with D3 chose the arrangement, and but for magnetic metals and some other magnets set the film's thinning and inner displacements and each slab's far face, which DFT holds as they are. r²SCAN+rVV10 in our DFT code (PAW, 480 eV, dipole correction) relaxed up to 6 Å on each side of the interface, and the same atoms of each slab alone, for up to three pairs of endings. The values are those of the pair with the highest work of separation less the cost of its two cuts, which is the potential's less what the bare slabs gain in DFT. Band edges are those of the unstrained bulk crystals in HSE06, plus any spin–orbit shift from r²SCAN in VASP, lined up by the atoms' potentials in each slab's middle, and followed to the interface along any field there.", "check_against_measurements": {"summary": "The barriers were compared with published measurements on 249 pairs, whatever face was measured and with a pair's two barriers related by its measured gap, and were 0.45 eV off for electrons and 0.53 for holes (root mean square), with the largest misses on wide gaps. Their differences between two substrates under one metal beat predicting none, though for electrons only narrowly without the gaps of over 5 eV, but those between two metals on one substrate didn't: they were 0.44 eV off against 0.38, though 70% of those measured at 0.2 eV or more had the right sign. The works were compared with those of 62 pairs, mostly from liquid drops on ceramics or glass and then raised by 28% (the median by which the solid metals' calculated surface energies exceed their liquids' measured surface tensions), and were 0.76 J/m² too high on average, most of all on nitrides, SiC and diamond, and their differences were worse than predicting none (1.04 against 0.54 J/m²). The dipole is unchecked. Where two metals' barriers were calculated to differ by 0.65 eV or more, the measured difference was typically a third of that, so a ranking of metals is the calculation's, and may not hold in real contacts. The 25 electron barriers that were calculated at 0.6 eV or less, with 1.5 eV or more for holes, were 0.5 eV too low on average. About a fifth of the library was added after this comparison: most of its magnets, ordered alloys and semimetals, every crystal of over 24 atoms, and those with Pr, Nd or a noble gas. Eleven electron barriers with those metals, seven of them Cr's, were then 0.77 eV off, or 0.43 without Cr on BN, which was 2.2 eV too low. Three more were stopped unfinished.", "properties": {"electron barrier": {"bar": "missed, with an error in a change of substrate of 0.63 eV, against a bar of 0.40 and 1.31 for predicting no change", "least_change_taken_as_resolved": "0.65 eV"}, "hole barrier": {"bar": "missed, with an error in a change of substrate of 0.80 eV, against a bar of 0.40 and 1.71 for predicting no change", "least_change_taken_as_resolved": "0.8 eV"}}, "failed": {"a barrier's change between two metals on one substrate": "an error of 0.44 eV, against a bar of 0.40 and 0.38 for predicting no change", "work of separation": "an error in a change of 1.04 J/m², against a bar of 0.45 and 0.54 for predicting no change"}}, "warnings": ["The 4f electrons of Lu are held in the core, as for a trivalent atom, by pslibrary's PAW files with an added f projector that was set by agreement with VASP.", "Only those faces of Lu₂O₃ that have small cells were tried, so it may have one of lower energy.", "Nothing tests how far the two crystals would react in time, or whether this interface could be grown. Other faces, endings or oxygen contents can give very different values."], "caution": "Some of these results are doubtful; see the notes after them.", "substrate": {"formula": "Lu2O3", "space_group": "Ia-3", "face": "(100)", "cells_in_the_ending": 1, "outer_planes_before_relaxing": "O₂, Lu₂ at 1.2 Å, Lu₂ at 1.6 Å, O₆ at 2.4 Å (the cut goes through a plane of O₈, and leaves it partly filled, with O₂)", "on_the_relaxed_bare_face": "each element's outermost atom lies at a depth of 0.0 Å for O and 1.1 Å for Lu", "hse06_gap_eV": 5.72, "r2scan_rvv10_gap_without_spin_orbit_coupling_eV": 4.64, "spin_orbit_coupling_included": true, "bare_ionisation_energy_eV": 7.8, "bare_electron_affinity_eV": 2.09}, "film": {"formula": "WSi2", "space_group": "I4/mmm", "face": "(001)", "cells_in_the_ending": 1, "outer_planes_before_relaxing": "Si, W at 1.3 Å, Si at 2.6 Å", "on_the_relaxed_bare_face": "each element's outermost atom lies at a depth of 0.0 Å for Si and 1.2 Å for W", "note": "The lattice lengths are the unstrained crystal's, and the bare levels the strained film's.", "bare_work_function_eV": 4.59}, "fit": "10 cells of WSi₂(001) on 1 of Lu₂O₃(100), with [3-10] along [001], in 104.8 Å² and 250 atoms; the film is strained by +1.1% and +1.1% in the plane and −0.2% along its normal", "values": {"electron_barrier_eV": 2.12, "hole_barrier_eV": 3.6, "work_of_separation_J_per_m2": 1.62, "shortest_distance_across_A": 1.62, "interface_dipole_eV": 0.38}, "standard_errors": {}, "definitions": {"electron_barrier_eV": "The substrate's conduction edge less the Fermi level.", "hole_barrier_eV": "The Fermi level less the substrate's valence edge.", "work_of_separation_J_per_m2": "The energy to part the interface into two relaxed slabs, with the film still strained.", "shortest_distance_across_A": "The shortest distance between an atom of the substrate and one of the film.", "interface_dipole_eV": "How far joining raises the film's levels against the substrate's, from where a common vacuum level puts them."}, "search": ["the learned potential PET-MAD, with D3's dispersion, relaxed 32 placings of 2 pairs of endings, and has a work of separation of 1.64 J/m² for this one", "Lu₂O₃ ends, before relaxing and in one cell of its face, in O₂, Lu₂ at 1.2 Å, Lu₂ at 1.6 Å, O₆ at 2.4 Å (the cut goes through a plane of O₈, and leaves it partly filled, with O₂)", "WSi₂ ends, before relaxing and in one cell of its face, in Si, W at 1.3 Å, Si at 2.6 Å"], "other_endings": ["in the same DFT with Lu₂O₃ ending in O, Lu₂ at 1.2 Å, Lu₂ at 1.6 Å, O₇ at 2.4 Å (the cut goes through a plane of O₈, and leaves it partly filled, with O), which ranks 0.43 J/m² behind: electron barrier 4.00 eV, hole barrier 1.71 eV, dipole +0.41 eV and work of separation 1.25 J/m², with a bare ionisation energy of 5.89 eV for Lu₂O₃ and Si–O nearest across (its joined cell's furthest atom, of O, moved 0.80 Å; less sure, for states deep in a bare slab's gap)"], "bonding": "shortest distance across 1.62 Å (Si–O, the film's atom first); contacts within 1.17 times their covalent radii and 0.7 Å of both atoms' shortest: Si–O 1.9 per nm² at 1.62 Å, Si–Lu 5.7 per nm² at 3.11–3.41 Å, W–Lu 1.9 per nm² at 3.79 Å", "structure": {"cell_A": [[10.239, 0.0, 0.0], [0.0, 10.239, 0.0], [0.0, 0.0, 48.0]], "symbols": "O O Lu Lu Lu Lu O O O O O O O O O O Lu Lu Lu Lu Lu Lu Lu Lu O O O O O O O O O O O O Lu Lu Lu Lu Lu Lu Lu Lu O O O O O O O O O O O O Lu Lu Lu Lu Lu Lu Lu Lu O O O O O O O O O O O O Lu Lu Lu Lu Lu Lu Lu Lu O O O O O O O O O O O O Lu Lu Lu Lu Lu Lu Lu Lu O O O O O O O O O O O O Lu Lu Lu Lu Lu Lu Lu Lu O O O O O O O O O O O O Lu Lu Lu Lu Lu Lu Lu Lu O O O O O O O O O O Lu Lu Lu Lu O O Si W Si Si W Si Si W Si Si W Si Si W Si Si W Si Si W Si Si W Si Si W Si Si W Si Si W Si Si W Si Si W Si Si W Si Si W Si Si W Si Si W Si Si W Si Si W Si Si W Si Si W Si Si W Si Si W Si Si W Si Si W Si Si W Si Si W Si Si W Si Si W Si Si W Si", "substrate_atoms": 160, "positions_from_the_learned_potential_A": [[8.83, 6.4, 6.85], [6.52, 3.85, 6.85], [5.66, 2.55, 8.09], [9.7, 7.69, 8.09], [2.56, 0.0, 8.48], [7.68, 5.13, 7.99], [1.32, 8.5, 8.87], [9.05, 3.71, 9.15], [6.3, 6.54, 9.14], [3.8, 1.75, 8.87], [8.67, 9.15, 9.16], [6.69, 1.09, 9.16], [6.23, 3.75, 9.69], [1.27, 1.06, 9.65], [9.13, 6.49, 9.69], [3.85, 9.19, 9.65], [7.54, 7.77, 10.38], [7.82, 2.48, 10.39], [2.59, 2.45, 10.58], [2.53, 7.8, 10.58], [5.23, 0.36, 10.5], [9.99, 4.84, 10.61], [10.13, 9.89, 10.5], [5.37, 5.4, 10.61], [9.19, 1.2, 11.58], [3.98, 3.89, 11.53], [6.17, 9.04, 11.58], [1.14, 6.35, 11.53], [3.57, 1.12, 11.86], [1.54, 9.12, 11.86], [6.74, 6.27, 11.94], [8.62, 3.98, 11.94], [3.92, 6.67, 11.83], [6.39, 1.57, 12.01], [8.97, 8.68, 12.01], [1.2, 3.57, 11.83], [2.56, 5.12, 12.72], [7.68, 0.0, 12.79], [9.9, 2.55, 13.11], [0.3, 7.68, 13.1], [5.46, 7.69, 13.11], [4.81, 2.56, 13.1], [7.68, 5.12, 13.49], [2.56, 0.0, 13.45], [6.35, 3.56, 14.24], [3.89, 8.68, 14.24], [1.23, 1.56, 14.24], [9.01, 6.68, 14.24], [6.68, 9.13, 14.36], [8.68, 1.11, 14.36], [3.56, 4.01, 14.36], [1.56, 6.23, 14.36], [1.11, 9.01, 14.69], [6.23, 6.35, 14.69], [4.01, 1.23, 14.69], [9.13, 3.89, 14.69], [2.56, 2.56, 15.69], [2.56, 7.68, 15.69], [7.68, 7.68, 15.69], [7.68, 2.56, 15.69], [0.0, 5.46, 15.69], [5.12, 9.9, 15.69], [5.12, 4.78, 15.69], [0.0, 0.34, 15.69], [4.01, 6.35, 16.69], [9.13, 9.01, 16.69], [1.11, 3.89, 16.69], [6.23, 1.23, 16.69], [8.68, 6.23, 17.02], [6.68, 4.01, 17.02], [1.56, 1.11, 17.02], [3.56, 9.13, 17.02], [9.01, 1.56, 17.14], [1.23, 6.68, 17.14], [3.89, 3.56, 17.14], [6.35, 8.68, 17.14], [7.68, 0.0, 17.91], [2.56, 5.12, 17.91], [4.78, 7.68, 18.25], [5.46, 2.56, 18.25], [0.34, 2.56, 18.25], [9.9, 7.68, 18.25], [2.56, 0.0, 18.59], [7.68, 5.12, 18.59], [1.23, 8.68, 19.36], [9.01, 3.56, 19.36], [6.35, 6.68, 19.36], [3.89, 1.56, 19.36], [1.56, 4.01, 19.48], [3.56, 6.23, 19.48], [8.68, 9.13, 19.48], [6.68, 1.11, 19.48], [6.23, 3.89, 19.81], [1.11, 1.23, 19.81], [9.13, 6.35, 19.81], [4.01, 9.01, 19.81], [7.68, 7.68, 20.81], [7.68, 2.56, 20.81], [2.56, 2.56, 20.81], [2.56, 7.68, 20.81], [5.12, 0.34, 20.81], [0.0, 4.78, 20.81], [0.0, 9.9, 20.81], [5.12, 5.46, 20.81], [9.13, 1.23, 21.81], [4.01, 3.89, 21.81], [6.23, 9.01, 21.81], [1.11, 6.35, 21.81], [3.56, 1.11, 22.14], [1.56, 9.13, 22.14], [6.68, 6.23, 22.14], [8.68, 4.01, 22.14], [3.89, 6.68, 22.26], [6.35, 1.56, 22.26], [9.01, 8.68, 22.26], [1.23, 3.56, 22.26], [2.56, 5.12, 23.0], [7.68, 10.24, 23.03], [9.93, 2.55, 23.4], [0.34, 7.69, 23.39], [5.43, 7.69, 23.4], [4.78, 2.55, 23.39], [7.68, 5.12, 23.78], [2.56, 10.24, 23.72], [6.32, 3.57, 24.66], [3.86, 8.68, 24.52], [1.26, 1.55, 24.51], [9.04, 6.66, 24.66], [6.67, 9.15, 24.63], [8.69, 1.09, 24.63], [3.51, 3.99, 24.57], [1.61, 6.25, 24.57], [1.05, 9.04, 24.93], [6.26, 6.37, 24.97], [4.08, 1.2, 24.93], [9.1, 3.87, 24.97], [2.66, 2.42, 26.09], [2.46, 7.81, 26.09], [7.67, 7.84, 25.92], [7.69, 2.39, 25.92], [0.2, 5.39, 25.86], [5.07, 9.91, 26.05], [4.92, 4.84, 25.86], [0.04, 0.32, 26.05], [3.99, 6.46, 26.89], [8.96, 9.16, 26.97], [1.13, 3.77, 26.89], [6.4, 1.07, 26.97], [1.51, 1.1, 27.38], [3.61, 9.12, 27.39], [8.98, 1.73, 27.52], [1.18, 6.59, 27.29], [3.94, 3.64, 27.29], [6.38, 8.5, 27.52], [7.68, 10.24, 28.24], [2.56, 5.11, 28.04], [4.69, 7.8, 28.54], [0.43, 2.43, 28.53], [1.06, 4.37, 29.41], [4.06, 5.85, 29.41], [3.07, 8.69, 41.15], [4.09, 0.5, 39.9], [3.07, 8.69, 38.65], [4.09, 0.5, 37.35], [3.07, 8.7, 36.07], [4.1, 0.5, 34.77], [3.08, 8.7, 33.47], [4.09, 0.5, 32.21], [3.06, 8.71, 30.93], [4.1, 5.62, 41.15], [5.12, 7.67, 39.9], [4.1, 5.62, 38.65], [5.12, 7.67, 37.35], [4.09, 5.62, 36.07], [5.12, 7.68, 34.78], [4.09, 5.62, 33.51], [5.12, 7.7, 32.23], [4.09, 5.62, 31.01], [5.12, 2.55, 41.15], [6.14, 4.6, 39.9], [5.12, 2.55, 38.65], [6.14, 4.6, 37.35], [5.12, 2.55, 36.07], [6.15, 4.6, 34.78], [5.13, 2.54, 33.49], [6.15, 4.59, 32.24], [5.1, 2.57, 31.0], [0.0, 7.67, 41.15], [1.02, 9.72, 39.9], [10.24, 7.67, 38.65], [1.02, 9.72, 37.35], [10.24, 7.67, 36.07], [1.02, 9.72, 34.77], [10.22, 7.68, 33.49], [1.03, 9.72, 32.21], [0.02, 7.64, 31.0], [1.03, 4.6, 41.15], [2.05, 6.65, 39.9], [1.02, 4.6, 38.65], [2.05, 6.65, 37.35], [1.02, 4.6, 36.07], [2.05, 6.65, 34.78], [1.02, 4.59, 33.51], [2.03, 6.66, 32.27], [1.03, 4.59, 31.01], [2.05, 1.53, 41.15], [3.07, 3.57, 39.9], [2.05, 1.53, 38.65], [3.07, 3.57, 37.35], [2.05, 1.53, 36.07], [3.07, 3.57, 34.78], [2.04, 1.51, 33.47], [3.08, 3.56, 32.27], [2.06, 1.52, 30.93], [7.17, 6.65, 41.15], [8.19, 8.69, 39.9], [7.17, 6.65, 38.65], [8.19, 8.69, 37.35], [7.17, 6.65, 36.07], [8.18, 8.7, 34.76], [7.16, 6.65, 33.47], [8.19, 8.7, 32.18], [7.13, 6.63, 30.95], [8.19, 3.57, 41.15], [9.21, 5.62, 39.9], [8.19, 3.57, 38.65], [9.21, 5.62, 37.35], [8.19, 3.58, 36.07], [9.21, 5.62, 34.78], [8.2, 3.57, 33.47], [9.2, 5.62, 32.24], [8.23, 3.58, 30.95], [9.22, 0.5, 41.15], [10.24, 2.55, 39.9], [9.22, 0.5, 38.65], [10.24, 2.55, 37.35], [9.21, 0.5, 36.07], [10.24, 2.54, 34.78], [9.2, 0.49, 33.44], [10.24, 2.53, 32.23], [9.25, 0.51, 30.85], [6.15, 9.72, 41.15], [7.17, 1.53, 39.9], [6.14, 9.72, 38.65], [7.17, 1.53, 37.35], [6.14, 9.72, 36.07], [7.17, 1.52, 34.77], [6.16, 9.73, 33.44], [7.16, 1.52, 32.18], [6.11, 9.71, 30.85]], "relaxed_positions_A": [[8.83, 6.4, 6.85], [6.52, 3.85, 6.85], [5.66, 2.55, 8.09], [9.7, 7.69, 8.09], [2.56, 0.0, 8.48], [7.68, 5.13, 7.99], [1.32, 8.5, 8.87], [9.05, 3.71, 9.15], [6.3, 6.54, 9.14], [3.8, 1.75, 8.87], [8.67, 9.15, 9.16], [6.69, 1.09, 9.16], [6.23, 3.75, 9.69], [1.27, 1.06, 9.65], [9.13, 6.49, 9.69], [3.85, 9.19, 9.65], [7.54, 7.77, 10.38], [7.82, 2.48, 10.39], [2.59, 2.45, 10.58], [2.53, 7.8, 10.58], [5.23, 0.36, 10.5], [9.99, 4.84, 10.61], [10.13, 9.89, 10.5], [5.37, 5.4, 10.61], [9.19, 1.2, 11.58], [3.98, 3.89, 11.53], [6.17, 9.04, 11.58], [1.14, 6.35, 11.53], [3.57, 1.12, 11.86], [1.54, 9.12, 11.86], [6.74, 6.27, 11.94], [8.62, 3.98, 11.94], [3.92, 6.67, 11.83], [6.39, 1.57, 12.01], [8.97, 8.68, 12.01], [1.2, 3.57, 11.83], [2.56, 5.12, 12.72], [7.68, 0.0, 12.79], [9.9, 2.55, 13.11], [0.3, 7.68, 13.1], [5.46, 7.69, 13.11], [4.81, 2.56, 13.1], [7.68, 5.12, 13.49], [2.56, 0.0, 13.45], [6.35, 3.56, 14.24], [3.89, 8.68, 14.24], [1.23, 1.56, 14.24], [9.01, 6.68, 14.24], [6.68, 9.13, 14.36], [8.68, 1.11, 14.36], [3.56, 4.01, 14.36], [1.56, 6.23, 14.36], [1.11, 9.01, 14.69], [6.23, 6.35, 14.69], [4.01, 1.23, 14.69], [9.13, 3.89, 14.69], [2.56, 2.56, 15.69], [2.56, 7.68, 15.69], [7.68, 7.68, 15.69], [7.68, 2.56, 15.69], [0.0, 5.46, 15.69], [5.12, 9.9, 15.69], [5.12, 4.78, 15.69], [0.0, 0.34, 15.69], [4.01, 6.35, 16.69], [9.13, 9.01, 16.69], [1.11, 3.89, 16.69], [6.23, 1.23, 16.69], [8.68, 6.23, 17.02], [6.68, 4.01, 17.02], [1.56, 1.11, 17.02], [3.56, 9.13, 17.02], [9.01, 1.56, 17.14], [1.23, 6.68, 17.14], [3.89, 3.56, 17.14], [6.35, 8.68, 17.14], [7.68, 0.0, 17.91], [2.56, 5.12, 17.91], [4.78, 7.68, 18.25], [5.46, 2.56, 18.25], [0.34, 2.56, 18.25], [9.9, 7.68, 18.25], [2.56, 0.0, 18.59], [7.68, 5.12, 18.59], [1.23, 8.68, 19.36], [9.01, 3.56, 19.36], [6.35, 6.68, 19.36], [3.89, 1.56, 19.36], [1.56, 4.01, 19.48], [3.56, 6.23, 19.48], [8.68, 9.13, 19.48], [6.68, 1.11, 19.48], [6.23, 3.89, 19.81], [1.11, 1.23, 19.81], [9.13, 6.35, 19.81], [4.01, 9.01, 19.81], [7.68, 7.68, 20.81], [7.68, 2.56, 20.81], [2.56, 2.56, 20.81], [2.56, 7.68, 20.81], [5.12, 0.34, 20.81], [0.0, 4.78, 20.81], [0.0, 9.9, 20.81], [5.12, 5.46, 20.81], [9.13, 1.23, 21.81], [4.01, 3.89, 21.81], [6.23, 9.01, 21.81], [1.11, 6.35, 21.81], [3.56, 1.11, 22.14], [1.56, 9.13, 22.14], [6.68, 6.23, 22.14], [8.68, 4.01, 22.14], [3.89, 6.68, 22.26], [6.35, 1.56, 22.26], [9.01, 8.68, 22.26], [1.23, 3.56, 22.26], [2.56, 5.12, 22.98], [7.68, 10.24, 23.01], [9.92, 2.55, 23.38], [0.35, 7.69, 23.38], [5.43, 7.68, 23.38], [4.77, 2.54, 23.38], [7.68, 5.12, 23.77], [2.56, 10.24, 23.71], [6.32, 3.58, 24.64], [3.87, 8.68, 24.48], [1.25, 1.55, 24.48], [9.04, 6.66, 24.64], [6.67, 9.14, 24.58], [8.69, 1.1, 24.58], [3.51, 3.99, 24.53], [1.61, 6.25, 24.53], [1.07, 9.03, 24.9], [6.26, 6.36, 24.95], [4.05, 1.2, 24.9], [9.1, 3.87, 24.95], [2.64, 2.45, 26.03], [2.48, 7.79, 26.03], [7.65, 7.85, 25.87], [7.7, 2.39, 25.87], [0.22, 5.41, 25.82], [5.08, 9.9, 25.99], [4.9, 4.83, 25.82], [0.04, 0.34, 25.98], [3.98, 6.44, 26.86], [8.93, 9.19, 26.86], [1.14, 3.8, 26.86], [6.43, 1.05, 26.86], [1.5, 1.15, 27.29], [3.63, 9.09, 27.29], [9.01, 1.7, 27.42], [1.2, 6.58, 27.22], [3.91, 3.66, 27.22], [6.35, 8.54, 27.42], [7.68, 10.24, 28.14], [2.56, 5.12, 28.01], [4.69, 7.78, 28.44], [0.43, 2.45, 28.44], [1.12, 4.35, 29.43], [4.0, 5.88, 29.43], [3.08, 8.69, 41.14], [4.1, 0.5, 39.9], [3.07, 8.69, 38.64], [4.1, 0.5, 37.34], [3.07, 8.7, 36.06], [4.1, 0.5, 34.77], [3.06, 8.71, 33.45], [4.09, 0.51, 32.2], [3.07, 8.73, 30.92], [4.1, 5.62, 41.14], [5.12, 7.67, 39.9], [4.1, 5.62, 38.64], [5.12, 7.67, 37.34], [4.1, 5.62, 36.06], [5.12, 7.68, 34.77], [4.1, 5.63, 33.51], [5.1, 7.71, 32.21], [4.1, 5.69, 31.03], [5.12, 2.55, 41.14], [6.14, 4.6, 39.9], [5.12, 2.55, 38.64], [6.14, 4.6, 37.34], [5.12, 2.55, 36.06], [6.16, 4.61, 34.76], [5.14, 2.55, 33.48], [6.14, 4.61, 32.2], [5.11, 2.54, 31.03], [0.0, 7.67, 41.14], [1.02, 9.72, 39.9], [10.24, 7.67, 38.64], [1.02, 9.72, 37.34], [10.24, 7.67, 36.06], [1.02, 9.72, 34.77], [10.22, 7.67, 33.48], [1.03, 9.72, 32.2], [0.01, 7.68, 31.03], [1.03, 4.6, 41.14], [2.05, 6.65, 39.9], [1.03, 4.6, 38.64], [2.05, 6.65, 37.34], [1.02, 4.6, 36.06], [2.05, 6.65, 34.78], [1.02, 4.6, 33.51], [2.03, 6.63, 32.24], [1.02, 4.54, 31.03], [2.05, 1.53, 41.14], [3.07, 3.58, 39.9], [2.05, 1.53, 38.64], [3.07, 3.57, 37.34], [2.05, 1.53, 36.06], [3.07, 3.57, 34.78], [2.06, 1.52, 33.45], [3.09, 3.59, 32.24], [2.05, 1.49, 30.92], [7.17, 6.65, 41.14], [8.19, 8.69, 39.9], [7.17, 6.65, 38.64], [8.19, 8.69, 37.34], [7.17, 6.65, 36.06], [8.18, 8.7, 34.76], [7.15, 6.66, 33.43], [8.19, 8.71, 32.18], [7.1, 6.7, 30.89], [8.19, 3.57, 41.14], [9.22, 5.62, 39.9], [8.19, 3.57, 38.64], [9.22, 5.62, 37.34], [8.19, 3.58, 36.06], [9.2, 5.62, 34.76], [8.21, 3.56, 33.43], [9.22, 5.61, 32.2], [8.26, 3.53, 30.89], [9.22, 0.5, 41.14], [10.24, 2.55, 39.9], [9.22, 0.5, 38.64], [10.24, 2.55, 37.34], [9.22, 0.5, 36.06], [10.24, 2.54, 34.77], [9.21, 0.49, 33.44], [10.26, 2.52, 32.21], [9.19, 0.55, 30.85], [6.15, 9.72, 41.14], [7.17, 1.53, 39.9], [6.15, 9.72, 38.64], [7.17, 1.53, 37.34], [6.14, 9.72, 36.06], [7.18, 1.53, 34.76], [6.15, 9.74, 33.44], [7.16, 1.52, 32.18], [6.17, 9.67, 30.85]], "largest_force_eV_per_A": 0.054}, "notes_on_the_results": {"known_limit": "Against measurements of liquid metals on crystals with a gap, this method's works of separation did worse than predicting no change. They are those of ideal, clean faces, and can be many times the measured ones, above all on diamond, SiC and nitrides. Where our DFT code holds a lanthanide's 4f shell in the core, it uses pslibrary's PAW files with an added f projector. That projector was set by agreement with VASP, so a repeat in VASP isn't wholly independent. ", "warnings": ["Alone, the slab of Lu₂O₃ has states deep in its gap, as a face that isn't fully reconstructed does. Its bare levels, the dipole and the work may therefore be far from a real surface's, and so may the line-up where the crystals hardly bond."]}, "run_times": ["structure search with the learned potential PET-MAD and D3 (250 atoms): 523 s on 16 vCPUs (AMD EPYC).", "r²SCAN+rVV10 potentials and edges of a bulk crystal in our DFT code (40 atoms): 13 s on 16 vCPUs (AMD EPYC).", "HSE06 band edges of a bulk crystal in our DFT code (40 atoms): 102 s on 60 vCPUs (AMD EPYC).", "r²SCAN+rVV10 relaxation of a slab in our DFT code, 7 runs (160 to 250 atoms): 1,217 to 6,763 s each on 16 vCPUs (AMD EPYC, Intel Xeon).", "r²SCAN+rVV10 single point of a slab in our DFT code, 2 runs (250 atoms): 1,078 to 3,945 s each on 60 vCPUs (AMD EPYC, Intel Xeon).", "r²SCAN+rVV10 single point of a slab in our DFT code, 2 runs (160 atoms): 1,426 to 1,503 s each on 16 vCPUs (AMD EPYC).", "r²SCAN+rVV10 relaxation of a slab in our DFT code (90 atoms): 86 s on 16 vCPUs (Intel Xeon).", "r²SCAN+rVV10 single point of a slab in our DFT code (90 atoms): 68 s on 16 vCPUs (AMD EPYC)."]}